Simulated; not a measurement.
{"material": "I-42d AgGaSe₂(110) on I4₁/amd ScVO₄(101)", "family": "junctions of semiconductors and insulators", "design": {"substrate": "ScVO4", "film": "AgGaSe2", "fit": 1}, "method": "One abrupt interface between two stoichiometric slabs in vacuum, at 0 K, with the film strained to the substrate. Indices are on the axes of each space group's standard setting. Each crystal was relaxed beforehand in r²SCAN+rVV10 in VASP. The learned potential PET-MAD ranked its faces and endings, and with D3 chose the arrangement, and but for magnetic metals and some other magnets set the film's thinning and inner displacements and each slab's far face, which DFT holds as they are. r²SCAN+rVV10 in our DFT code (PAW, 480 eV, dipole correction) relaxed up to 6 Å on each side of the interface, and the same atoms of each slab alone, for up to three pairs of endings. The values are those of the pair with the highest work of separation less the cost of its two cuts, which is the potential's less what the bare slabs gain in DFT. Band edges are those of the unstrained bulk crystals in HSE06, plus any spin–orbit shift from r²SCAN in VASP, lined up by the atoms' potentials in each slab's middle, and followed to the interface along any field there.", "check_against_measurements": {"summary": "The valence offsets were compared with published measurements on 103 pairs, whatever face was measured, and the conduction offsets on 40, many of them derived from measured gaps. They were 0.91 and 0.93 eV off (root mean square). Half of the valence offsets were within 0.38 eV, but 19 missed by over 1 eV, and the worst by 3.9 eV. Sorted afterwards, those with a face that is said to be made neutral by a partly filled plane, or with a warning of a field, did no better than predicting no change, and those with a gap of over 6 eV were about 1.2 eV off. The work and the dipole are unchecked. About a fifth of the library was added after this comparison: most of its magnets, ordered alloys and semimetals, every crystal of over 24 atoms, and those with Pr, Nd or a noble gas.", "properties": {"valence offset": {"bar": "missed, with a mean error in a change of 0.92 eV, against a bar of 0.35 and 1.76 for predicting no change", "least_change_taken_as_resolved": "0.95 eV"}, "conduction offset": {"bar": "missed, with a mean error in a change of 0.70 eV, against a bar of 0.35 and 1.42 for predicting no change", "least_change_taken_as_resolved": "0.95 eV"}}}, "known_limit": "Our DFT code often warns that a k-mesh, which is shifted off Γ, lacks the crystal's symmetry. For 107 bulk crystals with that warning, the HSE06 gaps were within 0.1 eV of VASP's. Its effect on the slabs is untested.", "warnings": ["Nothing tests how far the two crystals would react in time, or whether this interface could be grown. Other faces, endings or oxygen contents can give very different values."], "substrate": {"formula": "ScVO4", "space_group": "I4_1/amd", "lattice_lengths_A": [6.775, 6.775, 6.118], "face": "(101)", "cells_in_the_ending": 1, "outer_planes_before_relaxing": "Sc, O₃ at 0.4 Å, VO at 1.1 Å, VO at 2.3 Å", "on_the_relaxed_bare_face": "each element's outermost atom lies at a depth of 0.0 Å for O, 0.2 Å for Sc and 0.8 Å for V", "hse06_gap_eV": 4.14, "r2scan_rvv10_gap_without_spin_orbit_coupling_eV": 2.99, "spin_orbit_coupling_included": false, "bare_ionisation_energy_eV": 7.4, "bare_electron_affinity_eV": 3.26}, "film": {"formula": "AgGaSe2", "space_group": "I-42d", "lattice_lengths_A": [5.982, 5.982, 10.955], "face": "(110)", "cells_in_the_ending": 1, "outer_planes_before_relaxing": "AgGaSe₂, AgGaSe₂ at 2.2 Å", "on_the_relaxed_bare_face": "each element's outermost atom lies at a depth of 0.0 Å for Se, 1.1 Å for Ag and 1.1 Å for Ga", "note": "The lattice lengths are the unstrained crystal's, and the bare levels the strained film's.", "hse06_gap_eV": 1.39, "r2scan_rvv10_gap_without_spin_orbit_coupling_eV": 0.83, "spin_orbit_coupling_included": true, "bare_ionisation_energy_eV": 5.97, "bare_electron_affinity_eV": 4.58}, "fit": "2 cells of AgGaSe₂(110) on 3 of ScVO₄(101), with [1-1-1] along [010], in 92.8 Å² and 232 atoms; the film is strained by +2.3% and −2.1% in the plane and +0.1% along its normal", "values": {"valence_offset_eV": 2.18, "conduction_offset_eV": -0.57, "work_of_separation_J_per_m2": 0.5, "shortest_distance_across_A": 1.97, "interface_dipole_eV": 0.75, "alignment": "straddling (type I), with the lower conduction edge in AgGaSe₂ and the higher valence edge in AgGaSe₂"}, "standard_errors": {}, "definitions": {"valence_offset_eV": "The film's valence edge less the substrate's.", "conduction_offset_eV": "The film's conduction edge less the substrate's.", "work_of_separation_J_per_m2": "The energy to part the interface into two relaxed slabs, with the film still strained.", "shortest_distance_across_A": "The shortest distance between an atom of the substrate and one of the film.", "interface_dipole_eV": "How far joining raises the film's levels against the substrate's, from where a common vacuum level puts them."}, "search": ["the learned potential PET-MAD, with D3's dispersion, relaxed 32 placings, and has a work of separation of 0.53 J/m² for this one", "ScVO₄ ends, before relaxing and in one cell of its face, in Sc, O₃ at 0.4 Å, VO at 1.1 Å, VO at 2.3 Å", "AgGaSe₂ ends, before relaxing and in one cell of its face, in AgGaSe₂, AgGaSe₂ at 2.2 Å"], "other_endings": [], "bonding": "shortest distance across 1.97 Å (Ga–O, the film's atom first); contacts within 1.17 times their covalent radii and 0.7 Å of both atoms' shortest: Ga–O 1.1 per nm² at 1.97 Å, Ag–O 1.1 per nm² at 2.40 Å, Se–Sc 3.2 per nm² at 2.73–2.87 Å, Ag–Sc 1.1 per nm² at 3.18 Å", "structure": {"cell_A": [[-4.038, 5.44, 0.0], [-8.976, -10.88, 0.0], [0.0, 0.0, 53.76]], "symbols": "Sc O O O O V V O O O O Sc Sc O O O O V V O O O O Sc Sc O O O O V V O O O O Sc Sc O O O O V V O O O O Sc Sc O O O O V V O O O O Sc Sc O O O O V V O O O O Sc Sc O O O O V V O O O O Sc Sc O O O O V V O O O O Sc Sc O O O O V V O O O O Sc Sc O O O O V V O O O O Sc Sc O O O O V V O O O O Sc Sc O O O O V V O O O O Sc Se Ag Ga Se Se Ag Ga Se Se Ag Ga Se Se Ag Ga Se Se Ag Ga Se Se Ag Ga Se Se Ag Ga Se Se Ag Ga Se Se Ag Ga Se Se Ag Ga Se Se Ag Ga Se Se Ag Ga Se Se Ag Ga Se Se Ag Ga Se Se Ag Ga Se Se Ag Ga Se Se Ag Ga Se Se Ag Ga Se Se Ag Ga Se Se Ag Ga Se Se Ag Ga Se Se Ag Ga Se", "substrate_atoms": 144, "positions_from_the_learned_potential_A": [[-6.03, -4.47, 6.8], [-5.8, 2.42, 6.55], [-3.41, -0.81, 6.56], [-0.41, -0.3, 7.07], [-4.46, -3.31, 7.25], [-3.08, -2.28, 7.32], [-0.31, -0.23, 8.71], [-6.23, -4.62, 8.81], [-2.94, -2.18, 9.05], [-7.39, 0.38, 9.47], [-5.81, -1.74, 9.47], [-4.72, -3.5, 9.78], [-1.97, -1.46, 10.88], [-5.06, -5.4, 11.25], [-6.63, -3.28, 11.25], [-3.78, -2.8, 11.48], [-0.47, -0.35, 11.97], [-6.43, -4.77, 12.04], [-3.59, -2.66, 13.17], [-2.22, -1.65, 13.24], [-6.24, -4.63, 13.72], [-4.96, -2.05, 13.98], [-7.43, 1.29, 13.98], [-0.75, -0.55, 14.31], [-5.23, -3.88, 15.44], [-5.06, 3.05, 15.77], [-2.58, -0.29, 15.77], [-7.07, -5.25, 16.02], [-3.76, -2.79, 16.51], [-2.39, -1.78, 16.58], [-6.88, -5.11, 17.71], [-5.51, -4.09, 17.78], [-2.23, -1.65, 18.28], [-6.61, 0.94, 18.51], [-5.05, -1.16, 18.49], [-4.02, -2.98, 18.87], [-1.24, -0.95, 19.97], [-4.32, -4.83, 20.28], [-5.9, -2.73, 20.28], [-3.03, -2.27, 20.67], [-7.12, -5.28, 21.02], [-5.71, -4.23, 21.06], [-2.86, -2.2, 22.39], [-1.44, -1.21, 22.46], [-5.57, -4.13, 22.71], [-4.14, -1.41, 23.14], [-6.68, 1.73, 23.14], [-7.28, -5.37, 23.09], [-4.38, 0.97, 6.8], [-9.09, -8.46, 6.55], [-10.74, -6.25, 6.56], [-7.74, -5.74, 7.07], [-2.81, 2.13, 7.25], [-10.41, -7.72, 7.32], [-7.64, -5.67, 8.71], [-4.59, 0.82, 8.81], [-10.27, -7.62, 9.05], [-1.7, 0.38, 9.47], [-4.17, 3.7, 9.47], [-3.08, 1.94, 9.78], [-9.3, -6.9, 10.88], [-3.41, 0.04, 11.25], [-4.98, 2.16, 11.25], [-2.13, 2.64, 11.48], [-7.8, -5.79, 11.97], [-4.78, 0.67, 12.04], [-10.92, -8.1, 13.17], [-9.55, -7.09, 13.24], [-4.59, 0.81, 13.72], [-3.31, 3.39, 13.98], [-1.75, 1.29, 13.98], [-8.08, -5.99, 14.31], [-3.59, 1.56, 15.44], [-8.35, -7.83, 15.77], [-9.91, -5.73, 15.77], [-5.43, 0.19, 16.02], [-2.11, 2.65, 16.51], [-9.72, -7.22, 16.58], [-5.23, 0.33, 17.71], [-3.87, 1.35, 17.78], [-9.6, -7.11, 18.29], [-0.91, 0.97, 18.5], [-3.41, 4.28, 18.5], [-2.38, 2.47, 18.89], [-8.58, -6.3, 19.87], [-2.56, 0.65, 20.34], [-4.17, 2.72, 20.29], [-10.4, -7.44, 20.83], [-5.37, 0.17, 20.93], [-3.99, 1.22, 21.08], [-10.24, -7.51, 22.53], [-8.83, -6.65, 22.9], [-3.95, 1.3, 22.73], [-11.54, -6.84, 23.6], [-10.06, -9.09, 22.98], [-5.65, -0.02, 22.99], [-11.71, -4.47, 6.8], [-7.45, -3.02, 6.55], [-9.1, -0.81, 6.56], [-6.09, -0.3, 7.07], [-10.14, -3.31, 7.25], [-8.76, -2.28, 7.32], [-5.99, -0.23, 8.71], [-11.92, -4.62, 8.81], [-8.62, -2.18, 9.05], [-9.03, -5.06, 9.47], [-7.46, -7.18, 9.47], [-10.41, -3.5, 9.78], [-7.65, -1.46, 10.88], [-10.74, -5.4, 11.25], [-8.28, -8.72, 11.25], [-9.46, -2.8, 11.48], [-6.15, -0.35, 11.97], [-12.11, -4.77, 12.04], [-9.27, -2.66, 13.17], [-7.9, -1.65, 13.24], [-11.92, -4.63, 13.72], [-6.6, -7.49, 13.98], [-9.08, -4.15, 13.98], [-6.43, -0.55, 14.31], [-10.92, -3.88, 15.44], [-6.71, -2.39, 15.77], [-8.27, -0.29, 15.77], [-12.76, -5.25, 16.02], [-9.44, -2.79, 16.51], [-8.08, -1.78, 16.58], [-12.56, -5.11, 17.71], [-11.2, -4.09, 17.78], [-7.93, -1.66, 18.28], [-8.26, -4.5, 18.49], [-6.72, -6.6, 18.51], [-9.71, -2.98, 18.83], [-6.91, -0.9, 19.96], [-9.98, -4.76, 20.26], [-7.63, -8.12, 20.3], [-8.84, -2.28, 20.66], [-12.73, -5.29, 20.96], [-11.39, -4.19, 21.03], [-8.58, -2.14, 22.33], [-7.2, -1.11, 22.25], [-11.25, -4.13, 22.69], [-5.86, -6.88, 23.19], [-8.28, -3.61, 23.12], [-8.98, -10.81, 23.02], [-8.34, -9.54, 47.21], [-12.17, -6.44, 46.11], [-6.97, -8.05, 46.13], [-4.91, 2.42, 46.57], [-2.68, -0.2, 44.63], [-9.44, -9.44, 44.82], [-8.53, -5.25, 44.53], [-10.3, -6.91, 44.35], [-4.64, 2.67, 42.56], [-10.56, -2.64, 42.36], [-11.73, -6.68, 42.43], [-8.48, -9.84, 42.34], [-10.47, -7.11, 40.43], [-8.5, -5.35, 40.34], [-9.71, -9.39, 40.29], [-2.6, -0.06, 40.17], [-8.32, -9.58, 38.32], [-11.76, -6.72, 38.16], [-10.49, -2.59, 38.2], [-4.75, 2.41, 38.07], [-2.72, -0.31, 36.19], [-9.74, -9.43, 36.1], [-8.48, -5.31, 36.06], [-10.34, -6.86, 35.94], [-4.62, 2.66, 34.09], [-10.53, -2.64, 33.93], [-11.73, -6.67, 33.97], [-8.45, -9.83, 33.83], [-10.47, -7.11, 31.96], [-8.5, -5.35, 31.87], [-9.71, -9.39, 31.82], [-2.6, -0.06, 31.7], [-8.14, -9.72, 30.02], [-11.53, -6.85, 29.44], [-10.49, -2.57, 29.71], [-4.69, 2.46, 29.64], [-2.69, -0.24, 27.78], [-9.56, -9.59, 27.92], [-8.52, -5.24, 27.58], [-10.1, -7.05, 27.26], [-4.7, 2.68, 25.58], [-4.48, 0.12, 25.95], [-11.75, -6.72, 25.52], [-8.51, -9.96, 25.58], [-5.87, -1.38, 47.21], [-5.67, -3.72, 46.11], [-4.5, 0.11, 46.13], [-7.38, -5.74, 46.57], [-9.18, -2.92, 44.63], [-6.97, -1.28, 44.82], [-6.06, 2.91, 44.53], [-3.79, -4.19, 44.35], [-7.11, -5.49, 42.56], [-4.06, 0.08, 42.36], [-5.22, -3.96, 42.43], [-6.01, -1.68, 42.34], [-3.96, -4.39, 40.43], [-6.03, 2.81, 40.34], [-7.24, -1.23, 40.29], [-9.11, -2.78, 40.17], [-5.85, -1.42, 38.32], [-5.26, -4.0, 38.16], [-3.98, 0.13, 38.2], [-7.22, -5.75, 38.07], [-9.23, -3.03, 36.19], [-7.27, -1.27, 36.1], [-6.01, 2.85, 36.06], [-3.84, -4.14, 35.94], [-7.09, -5.5, 34.09], [-4.02, 0.08, 33.93], [-5.22, -3.95, 33.97], [-5.98, -1.67, 33.83], [-3.96, -4.39, 31.96], [-6.03, 2.81, 31.87], [-7.24, -1.23, 31.82], [-9.11, -2.78, 31.7], [-5.84, -1.43, 29.87], [-5.22, -4.06, 29.65], [-3.99, 0.16, 29.75], [-7.26, -5.73, 29.61], [-9.43, -3.02, 27.59], [-7.49, -1.27, 27.85], [-5.91, 2.94, 27.61], [-3.77, -4.03, 27.43], [-6.83, -5.48, 25.86], [-10.67, -2.92, 24.84], [-5.55, -3.47, 25.97], [-6.44, -1.44, 25.4]], "relaxed_positions_A": [[-6.03, -4.47, 6.8], [-5.8, 2.42, 6.55], [-3.41, -0.81, 6.56], [-0.41, -0.3, 7.07], [-4.46, -3.31, 7.25], [-3.08, -2.28, 7.32], [-0.31, -0.23, 8.71], [-6.23, -4.62, 8.81], [-2.94, -2.18, 9.05], [-7.39, 0.38, 9.47], [-5.81, -1.74, 9.47], [-4.72, -3.5, 9.78], [-1.97, -1.46, 10.88], [-5.06, -5.4, 11.25], [-6.63, -3.28, 11.25], [-3.78, -2.8, 11.48], [-0.47, -0.35, 11.97], [-6.43, -4.77, 12.04], [-3.59, -2.66, 13.17], [-2.22, -1.65, 13.24], [-6.24, -4.63, 13.72], [-4.96, -2.05, 13.98], [-7.43, 1.29, 13.98], [-0.75, -0.55, 14.31], [-5.23, -3.88, 15.44], [-5.06, 3.05, 15.77], [-2.58, -0.29, 15.77], [-7.07, -5.25, 16.02], [-3.76, -2.79, 16.51], [-2.39, -1.78, 16.58], [-6.88, -5.11, 17.71], [-5.51, -4.09, 17.78], [-2.22, -1.64, 18.27], [-6.61, 0.94, 18.5], [-5.04, -1.17, 18.48], [-4.02, -2.99, 18.88], [-1.24, -0.96, 19.98], [-4.32, -4.83, 20.28], [-5.89, -2.73, 20.28], [-3.02, -2.28, 20.63], [-7.1, -5.27, 20.99], [-5.7, -4.22, 21.06], [-2.85, -2.2, 22.36], [-1.44, -1.2, 22.4], [-5.57, -4.13, 22.72], [-4.15, -1.42, 23.08], [-6.68, 1.73, 23.1], [-7.28, -5.38, 23.08], [-4.38, 0.97, 6.8], [-9.09, -8.46, 6.55], [-10.74, -6.25, 6.56], [-7.74, -5.74, 7.07], [-2.81, 2.13, 7.25], [-10.41, -7.72, 7.32], [-7.64, -5.67, 8.71], [-4.59, 0.82, 8.81], [-10.27, -7.62, 9.05], [-1.7, 0.38, 9.47], [-4.17, 3.7, 9.47], [-3.08, 1.94, 9.78], [-9.3, -6.9, 10.88], [-3.41, 0.04, 11.25], [-4.98, 2.16, 11.25], [-2.13, 2.64, 11.48], [-7.8, -5.79, 11.97], [-4.78, 0.67, 12.04], [-10.92, -8.1, 13.17], [-9.55, -7.09, 13.24], [-4.59, 0.81, 13.72], [-3.31, 3.39, 13.98], [-1.75, 1.29, 13.98], [-8.08, -5.99, 14.31], [-3.59, 1.56, 15.44], [-8.35, -7.83, 15.77], [-9.91, -5.73, 15.77], [-5.43, 0.19, 16.02], [-2.11, 2.65, 16.51], [-9.72, -7.22, 16.58], [-5.23, 0.33, 17.71], [-3.87, 1.35, 17.78], [-9.58, -7.09, 18.28], [-0.91, 0.98, 18.49], [-3.41, 4.27, 18.49], [-2.39, 2.46, 18.9], [-8.58, -6.3, 19.9], [-2.57, 0.65, 20.32], [-4.18, 2.71, 20.29], [-10.43, -7.47, 20.78], [-5.38, 0.16, 20.92], [-4.0, 1.2, 21.07], [-10.25, -7.51, 22.49], [-8.82, -6.64, 22.75], [-3.94, 1.3, 22.72], [-11.52, -6.82, 23.56], [-10.05, -9.08, 22.96], [-5.65, -0.02, 23.0], [-11.71, -4.47, 6.8], [-7.45, -3.02, 6.55], [-9.1, -0.81, 6.56], [-6.09, -0.3, 7.07], [-10.14, -3.31, 7.25], [-8.76, -2.28, 7.32], [-5.99, -0.23, 8.71], [-11.92, -4.62, 8.81], [-8.62, -2.18, 9.05], [-9.03, -5.06, 9.47], [-7.46, -7.18, 9.47], [-10.41, -3.5, 9.78], [-7.65, -1.46, 10.88], [-10.74, -5.4, 11.25], [-8.28, -8.72, 11.25], [-9.46, -2.8, 11.48], [-6.15, -0.35, 11.97], [-12.11, -4.77, 12.04], [-9.27, -2.66, 13.17], [-7.9, -1.65, 13.24], [-11.92, -4.63, 13.72], [-6.6, -7.49, 13.98], [-9.08, -4.15, 13.98], [-6.43, -0.55, 14.31], [-10.92, -3.88, 15.44], [-6.71, -2.39, 15.77], [-8.27, -0.29, 15.77], [-12.76, -5.25, 16.02], [-9.44, -2.79, 16.51], [-8.08, -1.78, 16.58], [-12.56, -5.11, 17.71], [-11.2, -4.09, 17.78], [-7.92, -1.65, 18.27], [-8.26, -4.5, 18.49], [-6.71, -6.6, 18.5], [-9.72, -2.99, 18.84], [-6.92, -0.91, 19.97], [-9.97, -4.77, 20.27], [-7.61, -8.13, 20.28], [-8.83, -2.28, 20.63], [-12.73, -5.29, 20.95], [-11.39, -4.19, 21.02], [-8.58, -2.14, 22.32], [-7.19, -1.11, 22.23], [-11.25, -4.11, 22.68], [-5.86, -6.89, 23.15], [-8.29, -3.61, 23.09], [-8.98, -10.8, 23.02], [-8.32, -9.51, 47.19], [-12.15, -6.41, 46.09], [-6.94, -8.03, 46.11], [-4.88, 2.45, 46.55], [-2.65, -0.17, 44.61], [-9.41, -9.42, 44.81], [-8.5, -5.22, 44.51], [-10.27, -6.89, 44.33], [-4.62, 2.7, 42.54], [-10.54, -2.61, 42.34], [-11.71, -6.66, 42.41], [-8.45, -9.82, 42.32], [-10.44, -7.08, 40.41], [-8.48, -5.33, 40.32], [-9.68, -9.37, 40.27], [-2.58, -0.04, 40.16], [-8.3, -9.56, 38.31], [-11.74, -6.69, 38.14], [-10.47, -2.56, 38.19], [-4.72, 2.44, 38.05], [-2.7, -0.28, 36.17], [-9.71, -9.41, 36.09], [-8.45, -5.28, 36.04], [-10.32, -6.84, 35.92], [-4.59, 2.68, 34.07], [-10.5, -2.61, 33.91], [-11.7, -6.64, 33.95], [-8.42, -9.8, 33.82], [-10.44, -7.08, 31.94], [-8.48, -5.33, 31.85], [-9.68, -9.37, 31.8], [-2.58, -0.04, 31.69], [-8.12, -9.68, 30.0], [-11.49, -6.83, 29.4], [-10.45, -2.55, 29.69], [-4.66, 2.5, 29.61], [-2.71, -0.22, 27.75], [-9.55, -9.65, 27.9], [-8.49, -5.25, 27.56], [-10.05, -7.06, 27.22], [-4.69, 2.72, 25.55], [-4.56, 0.16, 25.98], [-11.73, -6.7, 25.52], [-8.47, -9.93, 25.56], [-5.85, -1.35, 47.19], [-5.64, -3.69, 46.09], [-4.47, 0.14, 46.11], [-7.35, -5.71, 46.55], [-9.16, -2.89, 44.61], [-6.94, -1.26, 44.81], [-6.03, 2.94, 44.51], [-3.76, -4.17, 44.33], [-7.08, -5.46, 42.54], [-4.03, 0.11, 42.34], [-5.2, -3.94, 42.41], [-5.98, -1.66, 42.32], [-3.93, -4.36, 40.41], [-6.01, 2.83, 40.32], [-7.22, -1.2, 40.27], [-9.08, -2.76, 40.16], [-5.83, -1.4, 38.31], [-5.23, -3.97, 38.14], [-3.96, 0.16, 38.19], [-7.19, -5.72, 38.05], [-9.2, -3.0, 36.17], [-7.24, -1.25, 36.09], [-5.98, 2.88, 36.04], [-3.81, -4.12, 35.92], [-7.06, -5.48, 34.07], [-4.0, 0.11, 33.91], [-5.19, -3.92, 33.95], [-5.96, -1.64, 33.82], [-3.93, -4.36, 31.94], [-6.01, 2.83, 31.85], [-7.22, -1.2, 31.8], [-9.08, -2.76, 31.69], [-5.8, -1.41, 29.87], [-5.19, -4.05, 29.62], [-3.97, 0.2, 29.75], [-7.23, -5.71, 29.58], [-9.37, -3.01, 27.57], [-7.4, -1.28, 27.83], [-5.89, 2.97, 27.59], [-3.72, -4.03, 27.41], [-6.79, -5.48, 25.83], [-10.56, -2.89, 24.94], [-5.49, -3.49, 25.94], [-6.41, -1.47, 25.36]], "largest_force_eV_per_A": 0.047}, "run_times": ["structure search with the learned potential PET-MAD and D3 (232 atoms): 590 s on 16 vCPUs (AMD EPYC).", "r²SCAN+rVV10 potentials and edges of a bulk crystal in our DFT code, 2 runs (8 to 12 atoms): 7 s each on 16 vCPUs (AMD EPYC, Intel Xeon).", "HSE06 band edges of a bulk crystal in our DFT code, 2 runs (8 to 12 atoms): 10 to 15 s each on 16 vCPUs (AMD EPYC).", "r²SCAN+rVV10 relaxation of a slab in our DFT code, 4 runs (88 to 232 atoms): 199 to 4,027 s each on 16 vCPUs (AMD EPYC).", "r²SCAN+rVV10 single point of a slab in our DFT code, 3 runs (88 to 232 atoms): 81 to 591 s each on 16 vCPUs (AMD EPYC)."]}